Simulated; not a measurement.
{"film": "amorphous Ga–Zn oxide (Ga:Zn = 5:1)", "defect": "one added F", "series": "Added F atoms in amorphous Ga–Zn oxide (Ga:Zn = 5:1), from site to site", "method": "Plane-wave PAW DFT in our DFT code, at the one k-point (¼, ¼, ¼) and at the film's own fixed lattice. r²SCAN found the structures, with the middle of a smooth cutoff at 330 eV in the searches and then at 540 eV. HSE06, DD-PBE0 and HISS are single points at those structures, at 510 eV. DD-PBE0 has 1/ε∞ = 0.309 of exact exchange, by the film's calculated ε∞, and HISS is a double range-separated hybrid. An even number of electrons was relaxed without spin, and then tested for a lower magnetic state in r²SCAN, but not in the hybrids. \"HSE06, relaxed\" is no single point, but has each structure converged again in HSE06. At each charge DFT relaxed starting structures about the site. Where a first round of those gave a form of the wanted sort, with an even number of electrons, a learned potential proposed more. The lowest form of that sort was taken, which needn't be the lowest in the cell. Where hops were searched, it then settled, step by step, into any lower minimum that it reaches with its charge kept, either over less than 0.2 eV or, if that minimum is no hop away, by a way no higher than its lowest hop. The film wasn't annealed about it. Only the ion F⁻ was searched, between the film's atoms or in the place of an O that it pushes out. The first starts lay within about 3.5 Å of the chosen O, and were followed wherever they relaxed to. A hop moves the defect by over 1.5 Å, or changes which anions are bonded to each other. It keeps its charge all the way, and in r²SCAN has a barrier back of at least 0.15 eV. Ways on which the charge leaves for a band weren't aimed at, and don't count. A move of under 2.5 Å counts only if the ion both loses a metal and gains one. Changing places with an O was hardly searched. A hop may only cross the void that it's in, and leaving that can take several times as much, so the lowest doesn't show how mobile it is. A hop's barrier is r²SCAN's highest saddle over the start, with no zero-point energy or correction for images. Where it has several, those within 0.1 eV of that one were tested too, and some lower ones, as where its prefactor is large. Its rate adds the waiting time over any of them that lengthens the wait by a quarter or more in some method. An untested one may still be the slowest. A rate is along that one way, and counts no time in any minimum but the start. A hop's end may fall further. A single hop may be undone, so these aren't the activation energies of diffusion. Climbing-image nudged elastic bands (NEBs) ran towards the likeliest neighbouring minima. A saddle was sought at each hump, and any that converged was relaxed down both sides, until saddles, or NEBs with no hump, joined the two ends, or a few rounds had run. The lowest hops found are given, with each sort of end in turn. Rates are from harmonic transition-state theory with quantum modes and no thermal expansion, times Skodje and Truhlar's tunnelling factor for a parabolic barrier. A prefactor is one saddle's rate divided by exp(−barrier/kT), so it includes the zero-point energy, which the barrier leaves out. Every method's rate has r²SCAN's prefactor, in which any other mode within 15 cm⁻¹ of zero counts as 15. The modes are the whole cell's, at the lower cutoff. Structures and charges are r²SCAN's. A way that was still unjoined after a few rounds of NEBs was dropped, unless those put it under every joined hop, in which case more were run. In, Ga and Zn count as bonded to O, F or N within 2.65, 2.35 and 2.5 Å, and to Cl within 0.35 more. Two anions are bonded within 2.1 Å, or 2.3 with Cl. A metal's count of O leaves out an added O₂. Its bond to O is broken or made if it passes that length by 0.15 Å on both sides.", "film's_making": "The film is modelled by 8 cubic, periodic and stoichiometric cells of 174 atoms, with no surface and no hydrogen of their own. A learned potential cooled each from a melt, at 10 K/ps from 1,900 to 700 K, at no pressure. r²SCAN relaxed the cells to zero pressure, though a cube keeps a shear stress of about 1 GPa, and aged them: it put a vacancy (neutral, and +2) or a proton at each O, or a hydride beside each metal atom, relaxed, undid that and relaxed again, and kept any form that was over 0.04 eV lower with no O–O or metal–metal bond. A wider search can still find lower ones. A sputtered or ALD film isn't made so, and its structure may differ.", "known_errors": "At 14 sites of seven such defects in two compositions, r²SCAN's search was repeated with about twice the starts and paths. Two, of F and Cl in an O's place, found lower starts and hadn't ended. Of the others' 14 lowest barriers, eight stayed within 0.05 eV, and six fell, by 3 to 23%, so a lower hop is often missed. Converged again in cells four times as large, in r²SCAN at the lower cutoff, 13 barriers moved by 0.06 eV (root mean square; 4% of their mean), and one of them by about 20%. Another, which moves 26 atoms, didn't converge there. At the same structures, 94 r²SCAN barriers, none of them O₂'s, differed in VASP by 0.05 eV (root mean square; 4% of their mean), and the oxide ion's by 9%. Against the RPA at the same structures, 131 barriers of F, Cl, N₂ and the oxide ion differed by 8% in r²SCAN, 4% in HSE06, 5% in DD-PBE0 and 14% in HISS (root mean squares, over their mean of 1.3 eV). These defects' prefactors weren't tested, and nor was the harmonic approximation.", "lab_check": "We know of no measured barrier or rate that is surely this defect's, so these values are unchecked.", "cell": {"atoms": "Ga60 Zn12 O102", "side_Å": 12.77, "film's_density_g/cm³": 5.2}, "site": "cell 1, site 136, an O that was chosen at random, apart from its cell's others", "charges": [{"charge": "−1", "start": {"it_is": "a fluoride ion", "its_anions": [{"atom": "F", "its_metals_(and_how_many_O_each_has)": "Ga at 1.95 Å (5 O), Ga at 2.09 Å (5 O)", "Bader_charge_e": -0.81}]}, "search": "21 relaxations at neighbouring places, 20 NEBs and 17 saddles, some of which may be the same", "hops": [{"hop": "F moves to another place", "its_move_Å": 2.58, "its_metals": {"kept": "Ga", "lost": "Ga", "gained": "Zn"}, "saddles_on_the_way": 1, "film's_change": {"furthest_move": "F by 2.58 Å", "move_over_0.5_Å": "1 F, 3 O and 1 Ga", "bonds_broken": "1 Ga–O and 1 Zn–O", "bonds_made": "1 Ga–O"}, "saddle": {"its_unstable_mode_moves_most": "F", "its_anions": [{"atom": "F", "its_metals_(and_how_many_O_each_has)": "Ga at 1.84 Å (4 O)", "Bader_charge_e": -0.8}], "atoms_within_3.5_Å_of_the_moving_F_xyz": "F 0.00 0.00 0.00; Ga -1.16 -0.55 1.32; O -2.47 -0.18 0.00; O 2.39 0.50 0.69; O 0.46 1.93 -1.88; O -0.13 0.33 2.73; Zn -0.44 2.73 -0.17; Zn 2.20 1.47 -0.95; Ga 1.47 1.22 2.12; Zn -0.48 0.46 -2.86; O 0.45 -1.20 -2.67; Ga 2.73 -1.21 0.08; O -0.47 -2.13 2.05; O 1.08 2.77 1.05; O 1.68 -2.64 -0.72; Ga 0.75 -3.06 0.96; O -0.79 -3.29 -0.30; Ga 0.10 -2.87 -1.91", "imaginary_wavenumber_cm⁻¹": 94}, "end": {"it_is": "a fluoride ion", "its_anions": [{"atom": "F", "its_metals_(and_how_many_O_each_has)": "Ga at 1.86 Å (4 O), Zn at 1.99 Å (4 O)", "Bader_charge_e": -0.79}]}, "end_over_the_start_eV": {"r²SCAN": 0.8, "HSE06": 0.75, "DD-PBE0": 0.73, "HISS": 0.69, "HSE06, relaxed": 0.75}, "barrier_eV": {"r²SCAN": 1.13, "HSE06": 1.07, "DD-PBE0": 1.06, "HISS": 1.06, "HSE06, relaxed": 1.07}, "barrier's_range_across_methods": {"eV": 0.07, "percent_of_their_mean": 7}, "zero-point_change_eV": 0.01, "rates": {"100 °C": {"prefactor_THz": 2.3, "log10_of_the_rate_per_second": {"r²SCAN": -2.9, "HSE06": -2.0, "DD-PBE0": -1.9, "HISS": -1.9, "HSE06, relaxed": -2.1}, "range_in_decades": 1.0}, "250 °C": {"prefactor_THz": 2.6, "log10_of_the_rate_per_second": {"r²SCAN": 1.5, "HSE06": 2.1, "DD-PBE0": 2.2, "HISS": 2.2, "HSE06, relaxed": 2.1}, "range_in_decades": 0.7}, "400 °C": {"prefactor_THz": 2.7, "log10_of_the_rate_per_second": {"r²SCAN": 4.0, "HSE06": 4.5, "DD-PBE0": 4.5, "HISS": 4.5, "HSE06, relaxed": 4.4}, "range_in_decades": 0.5}}}, {"hop": "F moves to another place", "its_move_Å": 2.61, "its_metals": {"kept": "none", "lost": "Ga2", "gained": "Ga"}, "saddles_on_the_way": 1, "film's_change": {"furthest_move": "F by 2.61 Å", "move_over_0.5_Å": "1 F and 4 O", "bonds_broken": "4 Ga–O", "bonds_made": "1 Ga–O"}, "saddle": {"its_unstable_mode_moves_most": "F", "its_anions": [{"atom": "F", "its_metals_(and_how_many_O_each_has)": "Ga at 1.80 Å (3 O), Zn at 2.35 Å (5 O)", "Bader_charge_e": -0.77}], "atoms_within_3.5_Å_of_the_moving_F_xyz": "F 0.00 0.00 0.00; Ga -0.08 -1.09 1.43; Zn -0.07 -1.52 -1.80; O 2.30 0.69 0.46; O -0.55 -2.48 0.13; O -1.14 0.16 2.29; O 1.11 0.03 -2.34; O -1.56 -0.08 -2.08; O -1.76 2.25 -0.02; Ga -2.64 0.71 -0.83; Ga -1.55 1.87 1.80; Ga 2.79 0.32 -1.30; Ga -0.42 1.15 -2.97; Ga 1.82 2.32 1.49; O -3.29 -0.17 0.67", "imaginary_wavenumber_cm⁻¹": 51}, "end": {"it_is": "a fluoride ion", "its_anions": [{"atom": "F", "its_metals_(and_how_many_O_each_has)": "Ga at 1.82 Å (3 O)", "Bader_charge_e": -0.79}]}, "end_over_the_start_eV": {"r²SCAN": 1.0, "HSE06": 0.91, "DD-PBE0": 0.86, "HISS": 0.77, "HSE06, relaxed": 0.91}, "barrier_eV": {"r²SCAN": 1.46, "HSE06": 1.4, "DD-PBE0": 1.38, "HISS": 1.38}, "barrier's_range_across_methods": {"eV": 0.08, "percent_of_their_mean": 6}, "zero-point_change_eV": 0.02, "rates": {"100 °C": {"prefactor_THz": 2.1, "log10_of_the_rate_per_second": {"r²SCAN": -7.4, "HSE06": -6.6, "DD-PBE0": -6.3, "HISS": -6.3}, "range_in_decades": 1.1}, "250 °C": {"prefactor_THz": 2.6, "log10_of_the_rate_per_second": {"r²SCAN": -1.7, "HSE06": -1.1, "DD-PBE0": -0.9, "HISS": -0.9}, "range_in_decades": 0.8}, "400 °C": {"prefactor_THz": 2.9, "log10_of_the_rate_per_second": {"r²SCAN": 1.5, "HSE06": 2.0, "DD-PBE0": 2.1, "HISS": 2.1}, "range_in_decades": 0.6}}, "notes": ["At the saddle, a run in relaxed HSE06 failed."]}], "barriers_of_the_other_hops_that_were_found,_in_r²SCAN_at_the_lower_cutoff_eV": [1.56, 1.69, 1.87, 2.19, 2.23, 2.44, 2.55]}], "note_on_the_runs": "A run of rough relaxations has up to four, with the time of all and the steps of the longest.", "run_times": ["rough r²SCAN relaxations of a search, in our DFT code, 6 runs (175 atoms): 187 to 1,018 s each on 4 vCPUs (AMD EPYC, Intel Xeon).", "rough r²SCAN bands, with their saddles and descents, in our DFT code, 20 runs (175 atoms): 629 to 6,183 s each on 4 vCPUs (AMD EPYC, AMD EPYC 9755, Intel Xeon).", "r²SCAN saddle search and single point, in our DFT code, 2 runs (175 atoms): 291 to 436 s each on 8 vCPUs (AMD EPYC 9755).", "single points in HSE06, DD-PBE0, HISS, with the search for lower states, in our DFT code, 4 runs (175 atoms): 38 to 45 s each on one H100.", "HSE06 saddle search and single point, in our DFT code (175 atoms): 27 s on one H100.", "r²SCAN relaxation and single point, in our DFT code, 2 runs (175 atoms): 295 to 297 s each on 8 vCPUs (AMD EPYC 9755).", "HSE06 relaxation and single point, in our DFT code, 2 runs (175 atoms): 21 to 22 s each on one H100.", "the whole cell's rough r²SCAN force constants, by finite differences, in our DFT code, 3 runs (175 atoms): 208 to 237 s each on one H100."]}